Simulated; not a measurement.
{"material": "F-43m InP(110) on P2₁/m HfS₃(001)", "family": "junctions of semiconductors and insulators", "design": {"substrate": "HfS3", "film": "InP", "fit": 1}, "method": "One abrupt interface between two stoichiometric slabs in vacuum, at 0 K, with the film strained to the substrate. Indices are on the axes of each space group's standard setting. Each crystal was relaxed beforehand in r²SCAN+rVV10 in VASP. The learned potential PET-MAD ranked its faces and endings, and with D3 chose the arrangement, and but for magnetic metals and some other magnets set the film's thinning and inner displacements and each slab's far face, which DFT holds as they are. r²SCAN+rVV10 in our DFT code (PAW, 480 eV, dipole correction) relaxed up to 6 Å on each side of the interface, and the same atoms of each slab alone, for up to three pairs of endings. The values are those of the pair with the highest work of separation less the cost of its two cuts, which is the potential's less what the bare slabs gain in DFT. Band edges are those of the unstrained bulk crystals in HSE06, plus any spin–orbit shift from r²SCAN in VASP, lined up by the atoms' potentials in each slab's middle, and followed to the interface along any field there.", "check_against_measurements": {"summary": "The valence offsets were compared with published measurements on 103 pairs, whatever face was measured, and the conduction offsets on 40, many of them derived from measured gaps. They were 0.91 and 0.93 eV off (root mean square). Half of the valence offsets were within 0.38 eV, but 19 missed by over 1 eV, and the worst by 3.9 eV. Sorted afterwards, those with a face that is said to be made neutral by a partly filled plane, or with a warning of a field, did no better than predicting no change, and those with a gap of over 6 eV were about 1.2 eV off. The work and the dipole are unchecked. About a fifth of the library was added after this comparison: most of its magnets, ordered alloys and semimetals, every crystal of over 24 atoms, and those with Pr, Nd or a noble gas.", "properties": {"valence offset": {"bar": "missed, with a mean error in a change of 0.92 eV, against a bar of 0.35 and 1.76 for predicting no change", "least_change_taken_as_resolved": "0.95 eV"}, "conduction offset": {"bar": "missed, with a mean error in a change of 0.70 eV, against a bar of 0.35 and 1.42 for predicting no change", "least_change_taken_as_resolved": "0.95 eV"}}}, "known_limit": "Our DFT code often warns that a k-mesh, which is shifted off Γ, lacks the crystal's symmetry. For 107 bulk crystals with that warning, the HSE06 gaps were within 0.1 eV of VASP's. Its effect on the slabs is untested.", "warnings": ["Nothing tests how far the two crystals would react in time, or whether this interface could be grown. Other faces, endings or oxygen contents can give very different values."], "substrate": {"formula": "HfS3", "space_group": "P2_1/m", "lattice_lengths_A": [5.096, 3.591, 8.996], "face": "(001)", "cells_in_the_ending": 1, "outer_planes_before_relaxing": "S₂, Hf at 1.6 Å, S at 2.5 Å", "on_the_relaxed_bare_face": "each element's outermost atom lies at a depth of 0.0 Å for S and 1.6 Å for Hf", "hse06_gap_eV": 1.94, "r2scan_rvv10_gap_without_spin_orbit_coupling_eV": 1.41, "spin_orbit_coupling_included": true, "bare_ionisation_energy_eV": 6.55, "bare_electron_affinity_eV": 4.61}, "film": {"formula": "InP", "space_group": "F-43m", "lattice_lengths_A": [5.886, 5.886, 5.886], "face": "(110)", "cells_in_the_ending": 1, "outer_planes_before_relaxing": "InP, InP at 2.1 Å", "on_the_relaxed_bare_face": "each element's outermost atom lies at a depth of 0.0 Å for P and 0.7 Å for In", "note": "The lattice lengths are the unstrained crystal's, and the bare levels the strained film's.", "hse06_gap_eV": 1.38, "r2scan_rvv10_gap_without_spin_orbit_coupling_eV": 1.06, "spin_orbit_coupling_included": true, "bare_ionisation_energy_eV": 5.6, "bare_electron_affinity_eV": 4.22}, "fit": "3 cells of InP(110) on 4 of HfS₃(001), with [1-1-2] along [010], in 73.2 Å² and 162 atoms; the film is strained by +0.0% and −0.4% in the plane and +0.3% along its normal", "values": {"valence_offset_eV": 1.12, "conduction_offset_eV": 0.57, "work_of_separation_J_per_m2": 0.24, "shortest_distance_across_A": 3.26, "interface_dipole_eV": 0.18, "alignment": "staggered (type II), with the lower conduction edge in HfS₃ and the higher valence edge in InP"}, "standard_errors": {}, "definitions": {"valence_offset_eV": "The film's valence edge less the substrate's.", "conduction_offset_eV": "The film's conduction edge less the substrate's.", "work_of_separation_J_per_m2": "The energy to part the interface into two relaxed slabs, with the film still strained.", "shortest_distance_across_A": "The shortest distance between an atom of the substrate and one of the film.", "interface_dipole_eV": "How far joining raises the film's levels against the substrate's, from where a common vacuum level puts them."}, "search": ["the learned potential PET-MAD, with D3's dispersion, relaxed 32 placings, and has a work of separation of 0.25 J/m² for this one", "HfS₃ ends, before relaxing and in one cell of its face, in S₂, Hf at 1.6 Å, S at 2.5 Å", "InP ends, before relaxing and in one cell of its face, in InP, InP at 2.1 Å"], "other_endings": [], "bonding": "shortest distance across 3.26 Å (P–S, the film's atom first); contacts within 1.17 times their covalent radii and 0.7 Å of both atoms' shortest: none", "structure": {"cell_A": [[7.182, 0.0, 0.0], [0.0, 10.191, 0.0], [0.0, 0.0, 61.44]], "symbols": "S S Hf S S Hf S S S S Hf S S Hf S S S S Hf S S Hf S S S S Hf S S Hf S S S S Hf S S Hf S S S S Hf S S Hf S S S S Hf S S Hf S S S S Hf S S Hf S S S S Hf S S Hf S S S S Hf S S Hf S S S S Hf S S Hf S S S S Hf S S Hf S S In P In P In P In P In P In P In P In P In P In P In P In P In P In P In P In P In P In P In P In P In P In P In P In P In P In P In P In P In P In P In P In P In P", "substrate_atoms": 96, "positions_from_the_learned_potential_A": [[0.9, 4.94, 6.75], [0.89, 1.92, 6.76], [2.69, 0.88, 8.31], [2.69, 3.43, 9.21], [0.9, 0.87, 10.15], [0.9, 3.42, 11.05], [2.69, 2.38, 12.6], [2.69, 4.45, 12.61], [0.9, 1.02, 15.65], [0.9, 3.1, 15.67], [2.69, 2.05, 17.21], [2.69, 4.6, 18.12], [0.9, 2.05, 19.07], [0.9, 4.6, 19.97], [2.69, 3.56, 21.52], [2.69, 0.54, 21.53], [0.9, 2.2, 24.57], [0.9, 4.28, 24.59], [2.69, 3.23, 26.13], [2.71, 0.68, 27.04], [0.91, 3.23, 27.98], [0.91, 0.68, 28.88], [2.69, 4.83, 30.58], [2.69, 1.76, 30.4], [0.9, 10.03, 6.75], [0.89, 7.01, 6.76], [2.69, 5.97, 8.31], [2.69, 8.52, 9.21], [0.9, 5.97, 10.15], [0.9, 8.52, 11.05], [2.69, 7.48, 12.6], [2.69, 9.55, 12.61], [0.9, 6.12, 15.65], [0.9, 8.19, 15.67], [2.69, 7.15, 17.21], [2.69, 9.7, 18.12], [0.9, 7.15, 19.07], [0.9, 9.7, 19.97], [2.69, 8.65, 21.52], [2.69, 5.63, 21.53], [0.9, 7.3, 24.57], [0.9, 9.37, 24.59], [2.69, 8.33, 26.13], [2.69, 5.77, 27.03], [0.9, 8.32, 27.98], [0.89, 5.77, 28.87], [2.69, 9.88, 30.48], [2.71, 6.89, 30.3], [4.49, 4.94, 6.75], [4.48, 1.92, 6.76], [6.28, 0.88, 8.31], [6.28, 3.43, 9.21], [4.49, 0.87, 10.15], [4.49, 3.42, 11.05], [6.28, 2.38, 12.6], [6.28, 4.45, 12.61], [4.49, 1.02, 15.65], [4.49, 3.1, 15.67], [6.28, 2.05, 17.21], [6.28, 4.6, 18.12], [4.49, 2.05, 19.07], [4.49, 4.6, 19.97], [6.28, 3.56, 21.52], [6.28, 0.54, 21.53], [4.49, 2.2, 24.57], [4.49, 4.28, 24.59], [6.28, 3.23, 26.13], [6.29, 0.69, 27.04], [4.49, 3.23, 27.99], [4.49, 0.69, 28.89], [6.27, 4.67, 30.31], [6.32, 1.68, 30.48], [4.49, 10.03, 6.75], [4.48, 7.01, 6.76], [6.28, 5.97, 8.31], [6.28, 8.52, 9.21], [4.49, 5.97, 10.15], [4.49, 8.52, 11.05], [6.28, 7.48, 12.6], [6.28, 9.55, 12.61], [4.49, 6.12, 15.65], [4.49, 8.19, 15.67], [6.28, 7.15, 17.21], [6.28, 9.7, 18.12], [4.49, 7.15, 19.07], [4.49, 9.7, 19.97], [6.28, 8.65, 21.52], [6.28, 5.63, 21.53], [4.49, 7.3, 24.57], [4.49, 9.37, 24.59], [6.28, 8.33, 26.13], [6.29, 5.79, 27.02], [4.5, 8.33, 27.98], [4.5, 5.77, 28.86], [6.29, 9.8, 30.4], [6.29, 6.74, 30.51], [6.76, 1.73, 54.03], [4.55, 0.74, 54.69], [3.5, 1.5, 52.47], [1.1, 0.64, 52.37], [7.08, 1.5, 50.27], [4.67, 0.66, 50.33], [3.51, 1.49, 48.22], [1.11, 0.64, 48.22], [7.1, 1.49, 46.13], [4.7, 0.64, 46.13], [3.51, 1.49, 44.05], [1.11, 0.64, 44.05], [7.1, 1.49, 41.96], [4.7, 0.64, 41.96], [3.51, 1.49, 39.88], [1.11, 0.64, 39.88], [7.09, 1.49, 37.81], [4.68, 0.65, 37.78], [3.5, 1.49, 35.64], [1.11, 0.63, 35.72], [6.78, 1.7, 34.01], [4.55, 0.72, 33.44], [1.97, 5.13, 54.03], [6.94, 4.14, 54.69], [5.89, 4.89, 52.47], [3.5, 4.04, 52.37], [2.29, 4.9, 50.27], [7.07, 4.05, 50.33], [5.9, 4.88, 48.22], [3.5, 4.03, 48.22], [2.31, 4.88, 46.13], [7.09, 4.03, 46.13], [5.9, 4.88, 44.05], [3.5, 4.03, 44.05], [2.31, 4.88, 41.96], [7.09, 4.03, 41.96], [5.9, 4.88, 39.88], [3.5, 4.03, 39.88], [2.31, 4.88, 37.79], [7.09, 4.04, 37.79], [5.92, 4.88, 35.66], [3.51, 4.04, 35.69], [2.04, 5.08, 33.91], [6.96, 4.12, 33.47], [4.36, 8.52, 54.03], [2.16, 7.54, 54.69], [1.1, 8.29, 52.47], [5.89, 7.44, 52.37], [4.69, 8.3, 50.27], [2.28, 7.45, 50.33], [1.11, 8.28, 48.22], [5.9, 7.43, 48.22], [4.7, 8.28, 46.13], [2.31, 7.43, 46.13], [1.11, 8.28, 44.05], [5.9, 7.43, 44.05], [4.7, 8.28, 41.96], [2.31, 7.43, 41.96], [1.11, 8.28, 39.88], [5.9, 7.43, 39.88], [4.69, 8.29, 37.81], [2.29, 7.44, 37.79], [1.11, 8.27, 35.66], [5.89, 7.42, 35.73], [4.39, 8.49, 34.01], [2.14, 7.55, 33.45]], "relaxed_positions_A": [[0.9, 4.94, 6.75], [0.89, 1.92, 6.76], [2.69, 0.88, 8.31], [2.69, 3.43, 9.21], [0.9, 0.87, 10.15], [0.9, 3.42, 11.05], [2.69, 2.38, 12.6], [2.69, 4.45, 12.61], [0.9, 1.02, 15.65], [0.9, 3.1, 15.67], [2.69, 2.05, 17.21], [2.69, 4.6, 18.12], [0.9, 2.05, 19.07], [0.9, 4.6, 19.97], [2.69, 3.56, 21.52], [2.69, 0.54, 21.53], [0.9, 2.2, 24.57], [0.9, 4.28, 24.59], [2.69, 3.23, 26.13], [2.7, 0.68, 27.04], [0.9, 3.23, 27.99], [0.9, 0.68, 28.9], [2.68, 4.82, 30.56], [2.7, 1.76, 30.41], [0.9, 10.03, 6.75], [0.89, 7.01, 6.76], [2.69, 5.97, 8.31], [2.69, 8.52, 9.21], [0.9, 5.97, 10.15], [0.9, 8.52, 11.05], [2.69, 7.48, 12.6], [2.69, 9.55, 12.61], [0.9, 6.12, 15.65], [0.9, 8.19, 15.67], [2.69, 7.15, 17.21], [2.69, 9.7, 18.12], [0.9, 7.15, 19.07], [0.9, 9.7, 19.97], [2.69, 8.65, 21.52], [2.69, 5.63, 21.53], [0.9, 7.3, 24.57], [0.9, 9.37, 24.59], [2.69, 8.33, 26.13], [2.69, 5.77, 27.03], [0.89, 8.33, 27.99], [0.89, 5.78, 28.89], [2.69, 9.88, 30.49], [2.71, 6.89, 30.32], [4.49, 4.94, 6.75], [4.48, 1.92, 6.76], [6.28, 0.88, 8.31], [6.28, 3.43, 9.21], [4.49, 0.87, 10.15], [4.49, 3.42, 11.05], [6.28, 2.38, 12.6], [6.28, 4.45, 12.61], [4.49, 1.02, 15.65], [4.49, 3.1, 15.67], [6.28, 2.05, 17.21], [6.28, 4.6, 18.12], [4.49, 2.05, 19.07], [4.49, 4.6, 19.97], [6.28, 3.56, 21.52], [6.28, 0.54, 21.53], [4.49, 2.2, 24.57], [4.49, 4.28, 24.59], [6.28, 3.23, 26.13], [6.28, 0.69, 27.04], [4.48, 3.23, 27.99], [4.49, 0.69, 28.9], [6.27, 4.67, 30.32], [6.3, 1.68, 30.49], [4.49, 10.03, 6.75], [4.48, 7.01, 6.76], [6.28, 5.97, 8.31], [6.28, 8.52, 9.21], [4.49, 5.97, 10.15], [4.49, 8.52, 11.05], [6.28, 7.48, 12.6], [6.28, 9.55, 12.61], [4.49, 6.12, 15.65], [4.49, 8.19, 15.67], [6.28, 7.15, 17.21], [6.28, 9.7, 18.12], [4.49, 7.15, 19.07], [4.49, 9.7, 19.97], [6.28, 8.65, 21.52], [6.28, 5.63, 21.53], [4.49, 7.3, 24.57], [4.49, 9.37, 24.59], [6.28, 8.33, 26.13], [6.29, 5.79, 27.02], [4.49, 8.33, 27.99], [4.5, 5.78, 28.88], [6.28, 9.79, 30.41], [6.29, 6.74, 30.54], [6.76, 1.73, 54.08], [4.55, 0.74, 54.73], [3.5, 1.49, 52.51], [1.1, 0.64, 52.41], [7.08, 1.5, 50.31], [4.67, 0.65, 50.37], [3.51, 1.48, 48.26], [1.11, 0.63, 48.26], [7.1, 1.48, 46.18], [4.7, 0.63, 46.18], [3.51, 1.48, 44.09], [1.11, 0.63, 44.09], [7.1, 1.48, 42.0], [4.7, 0.63, 42.0], [3.51, 1.48, 39.92], [1.11, 0.63, 39.92], [7.09, 1.49, 37.85], [4.68, 0.65, 37.81], [3.51, 1.48, 35.67], [1.11, 0.63, 35.76], [6.77, 1.71, 34.08], [4.55, 0.74, 33.47], [1.97, 5.12, 54.08], [6.94, 4.14, 54.73], [5.89, 4.89, 52.51], [3.5, 4.04, 52.41], [2.29, 4.89, 50.31], [7.07, 4.05, 50.37], [5.9, 4.88, 48.26], [3.5, 4.03, 48.26], [2.31, 4.88, 46.18], [7.09, 4.03, 46.18], [5.9, 4.88, 44.09], [3.5, 4.03, 44.09], [2.31, 4.88, 42.0], [7.09, 4.03, 42.0], [5.9, 4.88, 39.92], [3.5, 4.03, 39.92], [2.31, 4.88, 37.85], [7.08, 4.04, 37.82], [5.92, 4.88, 35.69], [3.51, 4.03, 35.75], [2.01, 5.11, 34.03], [6.96, 4.14, 33.48], [4.36, 8.52, 54.08], [2.16, 7.54, 54.73], [1.1, 8.29, 52.51], [5.89, 7.43, 52.41], [4.69, 8.29, 50.31], [2.28, 7.45, 50.37], [1.11, 8.28, 48.26], [5.9, 7.43, 48.26], [4.7, 8.28, 46.18], [2.31, 7.43, 46.18], [1.11, 8.28, 44.09], [5.9, 7.43, 44.09], [4.7, 8.28, 42.0], [2.31, 7.43, 42.0], [1.11, 8.28, 39.92], [5.9, 7.43, 39.92], [4.69, 8.29, 37.85], [2.29, 7.44, 37.82], [1.12, 8.27, 35.69], [5.9, 7.42, 35.76], [4.38, 8.5, 34.06], [2.14, 7.55, 33.46]], "largest_force_eV_per_A": 0.04}, "run_times": ["structure search with the learned potential PET-MAD and D3 (162 atoms): 192 s on 16 vCPUs (AMD EPYC).", "r²SCAN+rVV10 potentials and edges of a bulk crystal in our DFT code, 2 runs (2 to 8 atoms): 7 to 13 s each on 16 vCPUs (Intel Xeon).", "HSE06 band edges of a bulk crystal in our DFT code, 2 runs (2 to 8 atoms): 13 to 19 s each on 16 vCPUs (Intel Xeon).", "r²SCAN+rVV10 relaxation of a slab in our DFT code, 3 runs (66 to 162 atoms): 52 to 300 s each on 16 vCPUs (AMD EPYC).", "r²SCAN+rVV10 single point of a slab in our DFT code, 3 runs (66 to 162 atoms): 26 to 237 s each on 16 vCPUs (AMD EPYC, Intel Xeon)."]}